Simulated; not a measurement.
{"property": "binding of a point defect to a dislocation", "host": "W", "host_structure": "bcc", "dislocation": "1/2⟨111⟩ screw dislocation", "burgers_vector": "1/2⟨111⟩, 2.73 Å long", "line": "⟨111⟩", "defect": "Fe in place of W", "series": ["Substitutes for W, and its vacancy, at the 1/2⟨111⟩ screw dislocation in W, by defect", "Fe in place of W at the dislocations of W, by dislocation", "Substitutional Fe at the 1/2⟨111⟩ screw dislocation in bcc elements, by host"], "definition": "The defect's energy in the perfect crystal less that at its best place found at the core, each over the same cell without it, so that a positive value means attraction. The defect is defined by the atoms added and removed, and may take any shape.", "cell": "A periodic cell of 693 atoms, 8.2 Å long along the line, has two straight dislocations of opposite sign. Each lies 24 Å from the nearest other, and the cell was strained to cancel its mean normal stresses across the line, which leaves shear stresses of up to 0.2 GPa. One dislocation takes the defect.", "method": "Plane-wave PAW DFT in our DFT code, at 0 K, with no vibrations or spin–orbit coupling. Every run has a cutoff of 330 eV (the middle of its fade, and below the program's default for many elements), with our DFT code's larger frozen core for W, and Gaussian smearing of 0.25 eV. PBEsol relaxed the structures, at its own lattice. The values in r²SCAN and RPBE are single points on those, scaled to each one's own volume. Each supercell's energy follows our DFT code's search for lower electronic states, magnetic ones included. The reference is a perfect supercell of 216 atoms with the same length along the line. Forces are under 0.02 eV/Å, with the atoms over 11 Å across the line from the defect held, on a 1×1×2 k-mesh that is shifted by a quarter step. Half-shifted meshes of 2×2×7 and 3×3×8 in the two cells, run from the same moments with no new search, change PBEsol's binding by -0.02 eV, which is added to each method's value. They also decide between places within 0.08 eV.", "search": "At the core the learned potential PET-OMat made 22 relaxations, from unlike sites and from random leaps. DFT relaxed 5 structures: the lowest of those and some sites picked for their strain or bonding. The perfect crystal was searched likewise, with 1 in DFT.", "known_errors": "This kind of calculation narrowly missed its check against measurements. r²SCAN gave 9 of 13 bindings within a factor of 1.5 (median error 18%), while H in Al, N in Fe, O in Ta and Ag in Al were 36 to 70% too weak. Differences between like cases had 13 of 16 signs right, but a median error of 53%, where 50% was allowed. That covers only the hosts Al, Fe, Ni, Cu, Ag, Ta and W. In a test with embedded-atom potentials, this cell bound a vacancy 0% more strongly in W and 6% more strongly in Fe than a cell over twice as wide. In 5 DFT repeats, a line at least half as long again changed the binding by 0.015 eV (3%) on average. In 11 random cases, a search twice as wide and from another seed changed none by over 0.03 eV (3%). On nine bindings in Al, Cu, Mo and W, eight of them in smaller cells, r²SCAN in VASP differed by 0.012 eV (2%) on average, and by at most 0.035 eV (9%). On 27 in Al, Nb and Ta it differed by 0.029 eV (4%) on average, and most for Fe, whose moments differed too: by 0.12 eV (14%) in Ta, and by 0.23 eV in Nb, where our DFT code found no binding. In 58 tests of r²SCAN, PBEsol and RPBE on small cells, these settings gave forces within 0.5% of those at 600 eV with the default cores.", "binding_energy_eV": {"PBEsol": 0.58, "r²SCAN": 0.5, "RPBE": 0.5}, "agreement": "All find attraction. They span 0.08 eV, or 15% of their mean size.", "by_place": {"about": "PBEsol's binding at each unlike place that it relaxed, on the relaxations' mesh, plus the finer meshes' change of the best place's binding. So the other rows can be 0.1 eV off.", "columns": ["x from the core's middle (Å)", "y", "the clean site's volume (% over the crystal's)", "nearest atoms", "binding (eV)"], "rows": [[0.0, 1.5, 3.4, "12 W at 2.61–3.26 Å", 0.58], [2.7, 1.5, 1.4, "12 W at 2.59–3.13 Å", 0.46], [-14.2, -9.7, 0.1, "14 W at 2.71–3.15 Å", 0.0], [-12.9, -12.0, 0.1, "14 W at 2.71–3.14 Å", 0.0, "between the dislocations"]]}, "structures_in_PBEsol": {"about": "Of the main states. Atoms are given in Å from the guest, with z along the line, and at the core y normal to {110}. The crystal's nearest neighbours are 2.73 Å apart. A Löwdin charge depends on its basis, and suits only a comparison of the two places.", "clean_core": {"atoms_unlike_the_crystal's_by_common_neighbour_analysis_in_2.73_ang_of_line": {"other": 3}}, "at_the_core": {"ang_from_the_core's_middle": 1.5, "clean_site's_Voronoi_volume_percent_over_the_crystal's": 3.4, "nearest_atoms": "12 W at 2.61–3.26 Å", "ang_off_its_site": 0.04, "host_atoms_that_moved_over_0.3_bonds": 0, "Lowdin_charge_e": 0.46, "moment_added_to_the_cell_muB": 2.1, "guest's_Hirshfeld_moment_muB": 1.92, "atoms": ["Fe 0.00 0.00 0.00", "W -2.58 -0.04 -0.41", "W 2.59 -0.04 0.36", "W 0.01 -0.04 -2.68", "W 0.00 -0.04 2.68", "W -1.29 2.17 1.07", "W 1.29 -2.26 0.86", "W -1.28 -2.26 -0.90", "W 1.30 2.17 -1.10", "W 1.29 2.17 1.61", "W -1.28 2.17 -1.65", "W -1.31 -2.31 1.83", "W 1.33 -2.31 -1.87", "W -2.65 -0.05 2.32", "W 2.66 -0.05 -2.36", "W 2.63 -0.05 3.11", "W -2.62 -0.05 -3.15"]}, "in_the_perfect_crystal": {"nearest_atoms": "14 W at 2.71–3.13 Å", "ang_off_its_site": 0.0, "host_atoms_that_moved_over_0.3_bonds": 0, "Lowdin_charge_e": 0.52, "moment_added_to_the_cell_muB": 2.7, "guest's_Hirshfeld_moment_muB": 2.21, "atoms": ["Fe 0.00 0.00 0.00", "W -1.28 -2.21 0.90", "W 1.28 2.21 -0.90", "W -2.56 0.00 -0.90", "W 1.28 -2.21 -0.90", "W 2.56 0.00 0.90", "W -1.28 2.22 0.90", "W 0.00 0.00 -2.72", "W 0.00 0.00 2.72", "W 1.28 -2.21 1.81", "W -1.28 2.21 -1.81", "W -1.28 -2.21 -1.81", "W 2.56 0.00 -1.81", "W -2.55 0.00 1.81", "W 1.28 2.21 1.81"]}}, "run_times": ["PBEsol relaxation of the host alone in the dipole's cell, with a search for lower electronic states, in our DFT code (693 atoms): 180 s on one H200.", "a search of a defect's sites and shapes, with the learned potential PET-OMat, 2 runs (216 to 693 atoms): 111 to 144 s each on 16 vCPUs (AMD EPYC).", "PBEsol relaxation of the defect in the dipole's cell, with a search for lower electronic states, in our DFT code, 5 runs (693 atoms): 140 to 178 s each on one H200.", "PBEsol single point of the host alone in the dipole's cell, on a finer mesh, in our DFT code (693 atoms): 105 s on one H100.", "PBEsol single point of the defect in the dipole's cell, on a finer mesh, in our DFT code (693 atoms): 234 s on one H200.", "r²SCAN single point of the defect in the dipole's cell, with a search for lower electronic states, in our DFT code (693 atoms): 150 s on one H200.", "r²SCAN single point of the host alone in the dipole's cell, with a search for lower electronic states, in our DFT code (693 atoms): 254 s on one H200.", "RPBE single point of the defect in the dipole's cell, with a search for lower electronic states, in our DFT code (693 atoms): 116 s on one H200.", "RPBE single point of the host alone in the dipole's cell, with a search for lower electronic states, in our DFT code (693 atoms): 140 s on one H200.", "PBEsol relaxation of the host alone in the perfect supercell, with a search for lower electronic states, in our DFT code (216 atoms): 1,036 s on 8 vCPUs (AMD EPYC).", "PBEsol relaxation of the defect in the perfect supercell, with a search for lower electronic states, in our DFT code, which lacked memory, which ended unfinished: 1,230 s on 8 vCPUs (AMD EPYC).", "PBEsol relaxation of the defect in the perfect supercell, with a search for lower electronic states, in our DFT code (216 atoms): 618 s on 16 vCPUs (AMD EPYC).", "PBEsol single point of the host alone in the perfect supercell, on a finer mesh, in our DFT code (216 atoms): 25 s on one H200.", "PBEsol single point of the defect in the perfect supercell, on a finer mesh, in our DFT code (216 atoms): 44 s on one H200.", "r²SCAN single point of the defect in the perfect supercell, with a search for lower electronic states, in our DFT code (216 atoms): 1,414 s on 8 vCPUs (AMD EPYC).", "r²SCAN single point of the host alone in the perfect supercell, with a search for lower electronic states, in our DFT code (216 atoms): 1,299 s on 8 vCPUs (AMD EPYC).", "RPBE single point of the defect in the perfect supercell, with a search for lower electronic states, in our DFT code (216 atoms): 1,211 s on 8 vCPUs (AMD EPYC).", "RPBE single point of the host alone in the perfect supercell, with a search for lower electronic states, in our DFT code (216 atoms): 767 s on 8 vCPUs (AMD EPYC)."]}